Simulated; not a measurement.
{"material": "amorphous Ge₁₄As₁₀Se₇₆", "family": "chalcogenide glasses", "design": {"Ge": 14, "As": 10, "Sb": 0, "Si": 0, "Ga": 0, "chalcogens": {"Se": 100}}, "nominal_atomic_percent": {"Ge": 14, "As": 10, "Se": 76.0}, "method": "One small cell of this glass, which a learned potential quenched from the melt. r²SCAN-D3 in the DFT code relaxed the atoms without spin, in a cell whose volume the potential had set, and HSE06 was run on the result. A gap lies between a cell's highest filled and lowest empty levels at Γ. The gap without tail states leaves about four orbitals per hundred atoms out of each band. The formation energy is from the elements' crystals, with no correction. The quench is many orders of magnitude faster than any real melt's, and the glass has no hydrogen or pores, so a deposited film may be denser or lighter. This composition may crystallise or unmix when it is really melted. In tests r²SCAN-D3 lowered the potential's resting cells by 20 to 75 meV/atom, so the potential's structures are approximate.", "check_against_measurements": "None of these values has been checked against measurements.", "atoms_in_the_cell": {"As": 8, "Ge": 11, "Se": 60}, "shows_crystalline_order": false, "formation_energy_ev_per_atom": -0.073, "r2scan_gap_ev": 1.044, "r2scan_gap_without_tail_states_ev": 1.793, "hse06_gap_ev": 1.596, "hse06_gap_without_tail_states_ev": 2.391, "relaxation": {"converged": true, "steps": 18, "energy_change_ev": -2.767, "largest_force_left_ev_per_angstrom": 0.047}, "structure_from_the_learned_potential": {"cubic_cell_side_angstrom": 13.586, "positions_angstrom": {"As": [[0.209, 4.688, 5.034], [0.388, 6.928, 6.362], [12.159, 10.441, 1.348], [7.505, 6.046, 12.683], [11.565, 2.742, 2.957], [10.894, 7.487, 11.127], [5.0, 10.807, 9.732], [2.439, 10.55, 1.931]], "Ge": [[3.794, 10.842, 12.66], [3.792, 11.855, 6.604], [0.502, 7.477, 2.682], [6.872, 12.059, 6.082], [12.588, 12.922, 7.792], [9.194, 3.795, 0.633], [6.555, 4.106, 7.87], [3.312, 3.844, 7.219], [9.146, 5.684, 8.366], [9.653, 11.054, 12.952], [9.584, 12.342, 8.484]], "Se": [[3.078, 5.616, 11.517], [11.636, 0.322, 3.446], [0.656, 0.704, 8.827], [10.866, 2.526, 13.058], [2.335, 1.911, 2.454], [4.282, 12.635, 11.191], [7.256, 12.954, 2.548], [12.312, 7.884, 1.198], [11.635, 3.612, 5.215], [8.03, 13.027, 10.174], [13.372, 8.526, 4.687], [3.155, 4.293, 13.463], [7.116, 3.677, 13.107], [7.947, 8.319, 4.299], [8.807, 3.511, 7.441], [1.958, 12.975, 5.522], [0.837, 8.342, 10.326], [10.583, 0.448, 7.123], [9.163, 2.975, 2.847], [5.282, 3.799, 5.92], [2.987, 10.523, 8.398], [9.232, 6.492, 4.952], [0.011, 3.494, 10.948], [10.154, 5.27, 10.463], [1.644, 2.923, 5.812], [3.578, 2.145, 12.585], [8.158, 13.496, 4.665], [11.598, 11.456, 9.367], [6.88, 6.389, 8.475], [5.786, 7.37, 4.18], [2.158, 0.845, 0.372], [9.474, 6.146, 0.508], [9.127, 8.84, 10.172], [4.059, 0.671, 3.499], [10.341, 7.18, 6.95], [3.537, 2.304, 9.023], [1.527, 10.7, 13.279], [9.785, 10.83, 1.719], [12.386, 7.8, 9.244], [1.025, 6.701, 11.994], [4.723, 10.998, 1.226], [0.797, 5.098, 2.745], [8.407, 10.666, 7.255], [9.297, 13.291, 12.163], [6.002, 5.751, 2.488], [5.861, 7.114, 0.584], [5.659, 2.968, 9.785], [2.773, 7.03, 6.15], [4.519, 9.026, 11.337], [3.051, 5.962, 8.262], [2.694, 8.153, 2.032], [5.437, 13.373, 7.455], [5.19, 10.702, 5.065], [5.892, 1.232, 2.116], [12.903, 13.152, 1.667], [0.101, 11.632, 6.112], [12.638, 4.067, 13.027], [13.005, 1.236, 10.767], [8.064, 9.467, 12.177], [11.911, 10.546, 12.514]]}}, "structure_relaxed_by_dft": {"cubic_cell_side_angstrom": 13.586, "positions_angstrom": {"As": [[0.117, 4.773, 5.206], [0.449, 7.103, 6.312], [11.776, 11.119, 1.663], [7.049, 6.062, 12.562], [11.463, 3.305, 2.747], [10.778, 7.128, 11.112], [5.312, 10.492, 9.746], [2.607, 10.442, 2.049]], "Ge": [[3.961, 10.569, 12.688], [4.106, 11.864, 6.738], [0.465, 7.292, 2.576], [7.165, 12.257, 6.073], [13.002, 12.715, 8.191], [9.052, 4.183, 0.628], [6.364, 4.219, 7.545], [3.114, 3.818, 7.262], [8.946, 5.749, 8.08], [9.543, 11.191, 12.986], [9.925, 12.325, 8.555]], "Se": [[2.902, 5.334, 11.144], [11.976, 1.003, 3.313], [1.09, 0.158, 9.557], [10.925, 2.894, 13.469], [2.285, 1.777, 2.762], [4.767, 12.291, 11.299], [7.441, 13.511, 2.564], [12.608, 7.556, 0.887], [11.558, 3.799, 5.213], [8.168, 12.884, 10.094], [13.038, 8.252, 4.551], [3.706, 4.169, 12.995], [7.048, 3.678, 13.11], [8.144, 8.165, 3.896], [8.602, 3.571, 7.161], [2.204, 12.933, 5.723], [0.589, 8.167, 10.769], [11.171, 0.53, 7.574], [9.053, 3.53, 2.896], [4.935, 3.667, 5.757], [3.308, 10.369, 8.38], [9.547, 6.49, 4.713], [12.729, 3.23, 10.439], [9.719, 5.158, 10.237], [1.124, 2.939, 6.317], [3.265, 1.87, 12.764], [8.449, 0.122, 4.682], [11.766, 11.041, 9.34], [6.705, 6.53, 7.998], [5.968, 7.333, 4.082], [1.494, 1.277, 0.589], [9.05, 6.51, 0.284], [9.331, 8.858, 10.136], [3.961, 0.264, 3.269], [10.394, 7.157, 6.833], [3.532, 2.296, 9.015], [1.704, 10.579, 13.392], [9.36, 10.911, 1.751], [12.537, 7.108, 9.451], [1.191, 6.575, 12.356], [4.888, 10.65, 1.272], [1.04, 4.942, 3.056], [8.783, 10.838, 7.081], [9.145, 13.409, 12.14], [5.736, 5.685, 2.452], [5.327, 6.88, 0.462], [5.559, 3.336, 9.623], [2.793, 7.059, 5.869], [4.453, 8.755, 11.227], [2.999, 6.083, 8.034], [2.727, 8.047, 2.51], [5.715, 13.387, 7.62], [5.524, 10.848, 5.085], [5.809, 1.535, 2.371], [12.052, 13.492, 1.189], [0.465, 11.5, 6.43], [12.658, 4.333, 12.488], [13.194, 0.991, 11.142], [8.125, 9.519, 12.026], [11.88, 10.798, 12.857]]}}, "run_times": ["a learned potential's quench at 0.5 K/ps in LAMMPS, 4 melts to a run, 4 runs (400 atoms): 5,245 to 5,410 s each on 4 vCPUs (AMD EPYC).", "a learned potential's quench of 6 small cells in LAMMPS (79 atoms): 236 s on 4 vCPUs (AMD EPYC).", "r²SCAN-D3 relaxation, 6 runs (79 to 80 atoms): 160 to 653 s each on 16 vCPUs (AMD EPYC).", "r²SCAN-D3 single point, 6 runs (79 to 80 atoms): 10 to 27 s each on 16 vCPUs (AMD EPYC, Intel Xeon).", "HSE06 single point, 6 runs (79 to 80 atoms): 29 to 38 s each on 16 vCPUs (AMD EPYC, Intel Xeon)."]}